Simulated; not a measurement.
{"material": "P4₂/mnm ZnSb₂O₆(100) on P4₂/mnm MgSb₂O₆(100)", "family": "junctions of semiconductors and insulators", "design": {"substrate": "MgSb2O6", "film": "ZnSb2O6", "fit": 1}, "method": "One abrupt interface between two stoichiometric slabs in vacuum, at 0 K, with the film strained to the substrate. Indices are on the axes of each space group's standard setting. Each crystal was relaxed beforehand in r²SCAN+rVV10 in VASP. The learned potential PET-MAD ranked its faces and endings, and with D3 chose the arrangement, and but for magnetic metals and some other magnets set the film's thinning and inner displacements and each slab's far face, which DFT holds as they are. r²SCAN+rVV10 in our DFT code (PAW, 480 eV, dipole correction) relaxed up to 6 Å on each side of the interface, and the same atoms of each slab alone, for up to three pairs of endings. The values are those of the pair with the highest work of separation less the cost of its two cuts, which is the potential's less what the bare slabs gain in DFT. Band edges are those of the unstrained bulk crystals in HSE06, plus any spin–orbit shift from r²SCAN in VASP, lined up by the atoms' potentials in each slab's middle, and followed to the interface along any field there.", "check_against_measurements": {"summary": "The valence offsets were compared with published measurements on 103 pairs, whatever face was measured, and the conduction offsets on 40, many of them derived from measured gaps. They were 0.91 and 0.93 eV off (root mean square). Half of the valence offsets were within 0.38 eV, but 19 missed by over 1 eV, and the worst by 3.9 eV. Sorted afterwards, those with a face that is said to be made neutral by a partly filled plane, or with a warning of a field, did no better than predicting no change, and those with a gap of over 6 eV were about 1.2 eV off. The work and the dipole are unchecked. About a fifth of the library was added after this comparison: most of its magnets, ordered alloys and semimetals, every crystal of over 24 atoms, and those with Pr, Nd or a noble gas.", "properties": {"valence offset": {"bar": "missed, with a mean error in a change of 0.92 eV, against a bar of 0.35 and 1.76 for predicting no change", "least_change_taken_as_resolved": "0.95 eV"}, "conduction offset": {"bar": "missed, with a mean error in a change of 0.70 eV, against a bar of 0.35 and 1.42 for predicting no change", "least_change_taken_as_resolved": "0.95 eV"}}}, "warnings": ["Nothing tests how far the two crystals would react in time, or whether this interface could be grown. Other faces, endings or oxygen contents can give very different values."], "substrate": {"formula": "MgSb2O6", "space_group": "P4_2/mnm", "lattice_lengths_A": [4.65, 4.65, 9.254], "face": "(100)", "cells_in_the_ending": 1, "outer_planes_before_relaxing": "O₃, MgSb₂ at 0.9 Å, O₃ at 1.8 Å, O₃ at 2.3 Å", "on_the_relaxed_bare_face": "each element's outermost atom lies at a depth of 0.0 Å for O, 1.0 Å for Mg and 1.1 Å for Sb", "hse06_gap_eV": 3.27, "r2scan_rvv10_gap_without_spin_orbit_coupling_eV": 2.16, "spin_orbit_coupling_included": true, "bare_ionisation_energy_eV": 9.53, "bare_electron_affinity_eV": 6.26}, "film": {"formula": "ZnSb2O6", "space_group": "P4_2/mnm", "lattice_lengths_A": [4.668, 4.668, 9.299], "face": "(100)", "cells_in_the_ending": 1, "outer_planes_before_relaxing": "O₃, ZnSb₂ at 0.9 Å, O₃ at 1.8 Å, O₃ at 2.3 Å", "on_the_relaxed_bare_face": "each element's outermost atom lies at a depth of 0.0 Å for O, 0.8 Å for Zn and 1.1 Å for Sb", "note": "The lattice lengths are the unstrained crystal's, and the bare levels the strained film's.", "hse06_gap_eV": 2.81, "r2scan_rvv10_gap_without_spin_orbit_coupling_eV": 1.65, "spin_orbit_coupling_included": true, "bare_ionisation_energy_eV": 9.44, "bare_electron_affinity_eV": 6.63}, "fit": "1 cell of ZnSb₂O₆(100) on 1 of MgSb₂O₆(100), with [010] along [010], in 43.0 Å² and 144 atoms; the film is strained by −0.4% and −0.5% in the plane and +0.6% along its normal", "values": {"valence_offset_eV": 0.03, "conduction_offset_eV": -0.43, "work_of_separation_J_per_m2": 3.27, "shortest_distance_across_A": 1.99, "interface_dipole_eV": -0.06, "alignment": "between types I and II, as the two valence edges are nearly level"}, "standard_errors": {}, "definitions": {"valence_offset_eV": "The film's valence edge less the substrate's.", "conduction_offset_eV": "The film's conduction edge less the substrate's.", "work_of_separation_J_per_m2": "The energy to part the interface into two relaxed slabs, with the film still strained.", "shortest_distance_across_A": "The shortest distance between an atom of the substrate and one of the film.", "interface_dipole_eV": "How far joining raises the film's levels against the substrate's, from where a common vacuum level puts them."}, "search": ["the learned potential PET-MAD, with D3's dispersion, relaxed 32 placings, and has a work of separation of 3.25 J/m² for this one", "MgSb₂O₆ ends, before relaxing and in one cell of its face, in O₃, MgSb₂ at 0.9 Å, O₃ at 1.8 Å, O₃ at 2.3 Å", "ZnSb₂O₆ ends, before relaxing and in one cell of its face, in O₃, ZnSb₂ at 0.9 Å, O₃ at 1.8 Å, O₃ at 2.3 Å"], "other_endings": [], "bonding": "shortest distance across 1.99 Å (Sb–O, the film's atom first); contacts within 1.17 times their covalent radii and 0.7 Å of both atoms' shortest: Sb–O 4.6 per nm² at 1.99 Å, O–Sb 4.6 per nm² at 1.99 Å, O–Mg 2.3 per nm² at 2.04 Å, Zn–O 2.3 per nm² at 2.05 Å", "structure": {"cell_A": [[4.65, 0.0, 0.0], [0.0, 9.254, 0.0], [0.0, 0.0, 50.4]], "symbols": "O O O Mg Sb Sb O O O O O O Mg Sb Sb O O O O O O Mg Sb Sb O O O O O O Mg Sb Sb O O O O O O Mg Sb Sb O O O O O O Mg Sb Sb O O O O O O Mg Sb Sb O O O O O O Mg Sb Sb O O O O O O Zn Sb Sb O O O O O O Zn Sb Sb O O O O O O Zn Sb Sb O O O O O O Zn Sb Sb O O O O O O Zn Sb Sb O O O O O O Zn Sb Sb O O O O O O Zn Sb Sb O O O O O O Zn Sb Sb O O O", "substrate_atoms": 72, "positions_from_the_learned_potential_A": [[2.92, 6.29, 6.54], [2.92, 2.96, 6.54], [3.15, 9.25, 6.67], [2.37, 4.63, 7.52], [2.41, 1.56, 7.65], [2.41, 7.7, 7.65], [1.31, 9.25, 8.38], [1.27, 3.02, 8.49], [1.27, 6.24, 8.49], [3.68, 7.7, 9.13], [3.68, 1.56, 9.13], [3.7, 4.63, 9.09], [0.02, 0.0, 10.01], [4.64, 6.17, 9.98], [4.64, 3.08, 9.98], [0.89, 4.63, 10.86], [0.94, 1.59, 10.89], [0.94, 7.67, 10.89], [3.26, 6.21, 11.41], [3.26, 3.04, 11.41], [3.22, 0.0, 11.44], [2.33, 4.63, 12.32], [2.33, 1.55, 12.32], [2.33, 7.7, 12.32], [1.44, 0.0, 13.21], [1.4, 3.04, 13.24], [1.4, 6.21, 13.24], [3.73, 7.67, 13.73], [3.73, 1.59, 13.73], [3.76, 4.63, 13.76], [0.0, 0.0, 14.65], [0.0, 6.18, 14.65], [0.0, 3.08, 14.65], [0.89, 4.63, 15.54], [0.92, 1.59, 15.57], [0.92, 7.67, 15.57], [3.25, 6.21, 16.05], [3.25, 3.04, 16.05], [3.21, 0.0, 16.08], [2.33, 4.63, 16.97], [2.33, 1.55, 16.97], [2.33, 7.7, 16.97], [1.44, 0.0, 17.86], [1.4, 3.04, 17.89], [1.4, 6.21, 17.89], [3.73, 7.67, 18.38], [3.73, 1.59, 18.38], [3.76, 4.63, 18.41], [0.0, 0.0, 19.3], [0.0, 6.18, 19.3], [0.0, 3.08, 19.3], [0.89, 4.63, 20.19], [0.92, 1.59, 20.22], [0.92, 7.67, 20.22], [3.25, 6.21, 20.71], [3.25, 3.04, 20.71], [3.21, 0.0, 20.74], [2.33, 4.63, 21.63], [2.32, 1.55, 21.63], [2.32, 7.7, 21.63], [1.43, 0.0, 22.52], [1.4, 3.04, 22.55], [1.4, 6.21, 22.55], [3.73, 7.67, 23.04], [3.73, 1.58, 23.04], [3.76, 4.63, 23.08], [4.65, 0.0, 23.97], [0.0, 6.18, 23.96], [0.0, 3.07, 23.96], [0.89, 4.63, 24.84], [0.93, 1.59, 24.88], [0.93, 7.67, 24.88], [0.6, 7.57, 43.86], [0.61, 1.69, 43.86], [0.78, 4.63, 43.69], [0.21, 0.0, 43.0], [0.05, 3.07, 42.71], [0.05, 6.19, 42.71], [3.59, 4.63, 42.0], [3.55, 1.63, 41.91], [3.55, 7.62, 41.91], [1.31, 6.2, 41.23], [1.31, 3.06, 41.23], [1.35, 0.0, 41.27], [2.35, 4.63, 40.34], [2.3, 7.71, 40.4], [2.3, 1.55, 40.4], [3.22, 0.0, 39.53], [3.27, 3.03, 39.48], [3.27, 6.23, 39.48], [0.94, 7.67, 38.95], [0.94, 1.59, 38.95], [0.9, 4.63, 38.91], [4.65, 0.0, 38.03], [4.65, 3.07, 38.03], [4.65, 6.18, 38.03], [3.76, 4.63, 37.15], [3.71, 1.59, 37.11], [3.71, 7.66, 37.1], [1.39, 6.22, 36.62], [1.39, 3.04, 36.62], [1.43, 0.0, 36.57], [2.32, 4.63, 35.69], [2.32, 7.7, 35.69], [2.32, 1.56, 35.69], [3.21, 0.0, 34.81], [3.25, 3.04, 34.76], [3.25, 6.22, 34.76], [0.93, 7.66, 34.27], [0.93, 1.59, 34.27], [0.89, 4.63, 34.22], [4.65, 0.0, 33.34], [4.65, 3.07, 33.34], [4.65, 6.18, 33.34], [3.76, 4.63, 32.46], [3.71, 1.59, 32.41], [3.71, 7.66, 32.41], [1.39, 6.22, 31.92], [1.39, 3.04, 31.92], [1.43, 0.0, 31.87], [2.32, 4.63, 30.99], [2.32, 7.7, 30.99], [2.32, 1.56, 30.99], [3.21, 0.0, 30.11], [3.25, 3.03, 30.07], [3.26, 6.22, 30.07], [0.93, 7.66, 29.57], [0.93, 1.6, 29.57], [0.89, 4.63, 29.52], [4.64, 0.0, 28.65], [4.65, 3.08, 28.65], [4.65, 6.18, 28.65], [3.75, 4.63, 27.77], [3.71, 1.6, 27.72], [3.71, 7.66, 27.72], [1.39, 6.22, 27.22], [1.39, 3.03, 27.22], [1.43, 0.0, 27.18], [2.32, 4.63, 26.31], [2.32, 7.7, 26.3], [2.32, 1.55, 26.3], [3.21, 0.0, 25.42], [3.25, 3.03, 25.38], [3.25, 6.22, 25.38]], "relaxed_positions_A": [[2.92, 6.29, 6.54], [2.92, 2.96, 6.54], [3.15, 9.25, 6.67], [2.37, 4.63, 7.52], [2.41, 1.56, 7.65], [2.41, 7.7, 7.65], [1.31, 9.25, 8.38], [1.27, 3.02, 8.49], [1.27, 6.24, 8.49], [3.68, 7.7, 9.13], [3.68, 1.56, 9.13], [3.7, 4.63, 9.09], [0.02, 0.0, 10.01], [4.64, 6.17, 9.98], [4.64, 3.08, 9.98], [0.89, 4.63, 10.86], [0.94, 1.59, 10.89], [0.94, 7.67, 10.89], [3.26, 6.21, 11.41], [3.26, 3.04, 11.41], [3.22, 0.0, 11.44], [2.33, 4.63, 12.32], [2.33, 1.55, 12.32], [2.33, 7.7, 12.32], [1.44, 0.0, 13.21], [1.4, 3.04, 13.24], [1.4, 6.21, 13.24], [3.73, 7.67, 13.73], [3.73, 1.59, 13.73], [3.76, 4.63, 13.76], [0.0, 0.0, 14.65], [0.0, 6.18, 14.65], [0.0, 3.08, 14.65], [0.89, 4.63, 15.54], [0.92, 1.59, 15.57], [0.92, 7.67, 15.57], [3.25, 6.21, 16.05], [3.25, 3.04, 16.05], [3.21, 0.0, 16.08], [2.33, 4.63, 16.97], [2.33, 1.55, 16.97], [2.33, 7.7, 16.97], [1.44, 0.0, 17.86], [1.4, 3.04, 17.89], [1.4, 6.21, 17.89], [3.73, 7.67, 18.38], [3.73, 1.59, 18.38], [3.76, 4.63, 18.41], [0.0, 0.0, 19.3], [0.0, 6.18, 19.3], [0.0, 3.08, 19.3], [0.89, 4.63, 20.19], [0.92, 1.59, 20.22], [0.92, 7.66, 20.22], [3.25, 6.22, 20.7], [3.25, 3.04, 20.7], [3.21, 0.0, 20.74], [2.33, 4.63, 21.63], [2.33, 1.55, 21.63], [2.33, 7.7, 21.63], [1.44, 0.0, 22.51], [1.4, 3.04, 22.55], [1.4, 6.22, 22.55], [3.73, 7.67, 23.03], [3.73, 1.59, 23.04], [3.76, 4.63, 23.08], [4.65, 0.0, 23.96], [0.0, 6.18, 23.96], [0.0, 3.07, 23.96], [0.88, 4.63, 24.84], [0.93, 1.59, 24.88], [0.93, 7.67, 24.88], [0.6, 7.57, 43.84], [0.61, 1.69, 43.84], [0.78, 4.63, 43.68], [0.21, 0.0, 42.99], [0.05, 3.07, 42.69], [0.05, 6.19, 42.69], [3.59, 4.63, 41.99], [3.55, 1.63, 41.9], [3.55, 7.62, 41.9], [1.31, 6.19, 41.22], [1.31, 3.06, 41.21], [1.35, 0.0, 41.26], [2.35, 4.63, 40.33], [2.3, 7.71, 40.39], [2.3, 1.55, 40.39], [3.22, 0.0, 39.52], [3.27, 3.03, 39.47], [3.27, 6.23, 39.47], [0.94, 7.67, 38.93], [0.94, 1.59, 38.93], [0.9, 4.63, 38.89], [4.65, 0.0, 38.02], [4.65, 3.07, 38.02], [4.65, 6.18, 38.02], [3.76, 4.63, 37.14], [3.71, 1.59, 37.09], [3.71, 7.66, 37.09], [1.39, 6.22, 36.6], [1.39, 3.04, 36.6], [1.43, 0.0, 36.56], [2.32, 4.63, 35.67], [2.32, 7.7, 35.67], [2.32, 1.56, 35.67], [3.21, 0.0, 34.79], [3.25, 3.04, 34.75], [3.25, 6.22, 34.74], [0.93, 7.66, 34.26], [0.93, 1.59, 34.26], [0.89, 4.63, 34.21], [4.65, 0.0, 33.33], [4.65, 3.07, 33.33], [4.65, 6.18, 33.33], [3.76, 4.63, 32.45], [3.71, 1.59, 32.4], [3.71, 7.66, 32.4], [1.39, 6.22, 31.91], [1.39, 3.04, 31.91], [1.43, 0.0, 31.86], [2.32, 4.63, 30.98], [2.32, 7.7, 30.98], [2.32, 1.56, 30.98], [3.21, 0.0, 30.1], [3.26, 3.03, 30.06], [3.26, 6.23, 30.06], [0.93, 7.65, 29.57], [0.93, 1.6, 29.57], [0.89, 4.63, 29.51], [4.64, 0.0, 28.64], [4.65, 3.07, 28.64], [4.65, 6.18, 28.64], [3.75, 4.63, 27.76], [3.71, 1.6, 27.71], [3.71, 7.65, 27.71], [1.38, 6.23, 27.22], [1.38, 3.03, 27.22], [1.43, 0.0, 27.18], [2.32, 4.63, 26.3], [2.32, 7.7, 26.29], [2.32, 1.55, 26.29], [3.21, 0.0, 25.41], [3.25, 3.03, 25.37], [3.25, 6.23, 25.37]], "largest_force_eV_per_A": 0.033}, "run_times": ["structure search with the learned potential PET-MAD and D3 (144 atoms): 638 s on 16 vCPUs (AMD EPYC).", "r²SCAN+rVV10 potentials and edges of a bulk crystal in our DFT code, 2 runs (18 atoms): 7 s each on 16 vCPUs (AMD EPYC).", "HSE06 band edges of a bulk crystal in our DFT code, 2 runs (18 atoms): 8 s each on 16 vCPUs (AMD EPYC).", "r²SCAN+rVV10 relaxation of a slab in our DFT code, 3 runs (72 to 144 atoms): 45 to 126 s each on 16 vCPUs (AMD EPYC).", "r²SCAN+rVV10 single point of a slab in our DFT code, 3 runs (72 to 144 atoms): 30 to 98 s each on 16 vCPUs (AMD EPYC)."]}